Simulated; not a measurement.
{"material": "F-43m YPtSb(110) on P2₁/c PrCuS₂(001)", "family": "junctions of semiconductors and insulators", "design": {"substrate": "PrCuS2", "film": "YPtSb", "fit": 1}, "method": "One abrupt interface between two stoichiometric slabs in vacuum, at 0 K, with the film strained to the substrate. Indices are on the axes of each space group's standard setting. Each crystal was relaxed beforehand in r²SCAN+rVV10 in VASP. The learned potential PET-MAD ranked its faces and endings, and with D3 chose the arrangement, and but for magnetic metals and some other magnets set the film's thinning and inner displacements and each slab's far face, which DFT holds as they are. r²SCAN+rVV10 in our DFT code (PAW, 480 eV, dipole correction) relaxed up to 6 Å on each side of the interface, and the same atoms of each slab alone, for up to three pairs of endings. The values are those of the pair with the highest work of separation less the cost of its two cuts, which is the potential's less what the bare slabs gain in DFT. Band edges are those of the unstrained bulk crystals in HSE06, plus any spin–orbit shift from r²SCAN in VASP, lined up by the atoms' potentials in each slab's middle, and followed to the interface along any field there.", "check_against_measurements": {"summary": "The valence offsets were compared with published measurements on 103 pairs, whatever face was measured, and the conduction offsets on 40, many of them derived from measured gaps. They were 0.91 and 0.93 eV off (root mean square). Half of the valence offsets were within 0.38 eV, but 19 missed by over 1 eV, and the worst by 3.9 eV. Sorted afterwards, those with a face that is said to be made neutral by a partly filled plane, or with a warning of a field, did no better than predicting no change, and those with a gap of over 6 eV were about 1.2 eV off. The work and the dipole are unchecked. About a fifth of the library was added after this comparison: most of its magnets, ordered alloys and semimetals, every crystal of over 24 atoms, and those with Pr, Nd or a noble gas.", "properties": {"valence offset": {"bar": "missed, with a mean error in a change of 0.92 eV, against a bar of 0.35 and 1.76 for predicting no change", "least_change_taken_as_resolved": "0.95 eV"}, "conduction offset": {"bar": "missed, with a mean error in a change of 0.70 eV, against a bar of 0.35 and 1.42 for predicting no change", "least_change_taken_as_resolved": "0.95 eV"}}}, "known_limit": "Our DFT code often warns that a k-mesh, which is shifted off Γ, lacks the crystal's symmetry. For 107 bulk crystals with that warning, the HSE06 gaps were within 0.1 eV of VASP's. Its effect on the slabs is untested.", "warnings": ["The 4f electrons of Pr are held in the core, as for a trivalent atom, by pslibrary's PAW files with an added f projector that was set by agreement with VASP.", "In real PrCuS₂, 4f levels can lie inside this gap, which may then be narrower, and neither code has them.", "Nothing tests how far the two crystals would react in time, or whether this interface could be grown. Other faces, endings or oxygen contents can give very different values."], "caution": "Some of these results are doubtful; see the notes after them.", "substrate": {"formula": "PrCuS2", "space_group": "P2_1/c", "lattice_lengths_A": [6.531, 7.22, 6.86], "face": "(001)", "cells_in_the_ending": 1, "outer_planes_before_relaxing": "S, Cu at 0.4 Å, PrS at 1.4 Å, PrS at 2.0 Å (the cut goes through a plane of S₂, and leaves it partly filled, with S)", "on_the_relaxed_bare_face": "each element's outermost atom lies at a depth of 0.0 Å for S, 1.3 Å for Pr and 1.4 Å for Cu", "hse06_gap_eV": 2.06, "r2scan_rvv10_gap_without_spin_orbit_coupling_eV": 1.37, "spin_orbit_coupling_included": true, "bare_ionisation_energy_eV": 5.7, "bare_electron_affinity_eV": 3.64}, "film": {"formula": "YPtSb", "space_group": "F-43m", "lattice_lengths_A": [6.566, 6.566, 6.566], "face": "(110)", "cells_in_the_ending": 1, "outer_planes_before_relaxing": "YPtSb, YPtSb at 2.3 Å", "on_the_relaxed_bare_face": "each element's outermost atom lies at a depth of 0.0 Å for Sb, 0.2 Å for Y and 0.3 Å for Pt", "note": "The lattice lengths are the unstrained crystal's, and the bare levels the strained film's.", "hse06_gap_eV": 0.64, "r2scan_rvv10_gap_without_spin_orbit_coupling_eV": 0.53, "spin_orbit_coupling_included": true, "bare_ionisation_energy_eV": 3.72, "bare_electron_affinity_eV": 3.08}, "fit": "3 cells of YPtSb(110) on 2 of PrCuS₂(001), with [001] along [100], in 94.3 Å² and 202 atoms; the film is strained by +3.7% and −0.5% in the plane and −1.0% along its normal", "values": {"valence_offset_eV": 1.77, "conduction_offset_eV": 0.36, "work_of_separation_J_per_m2": 1.38, "shortest_distance_across_A": 2.48, "interface_dipole_eV": -0.2, "alignment": "staggered (type II), with the lower conduction edge in PrCuS₂ and the higher valence edge in YPtSb"}, "standard_errors": {}, "definitions": {"valence_offset_eV": "The film's valence edge less the substrate's.", "conduction_offset_eV": "The film's conduction edge less the substrate's.", "work_of_separation_J_per_m2": "The energy to part the interface into two relaxed slabs, with the film still strained.", "shortest_distance_across_A": "The shortest distance between an atom of the substrate and one of the film.", "interface_dipole_eV": "How far joining raises the film's levels against the substrate's, from where a common vacuum level puts them."}, "search": ["the learned potential PET-MAD, with D3's dispersion, relaxed 32 placings, and has a work of separation of 1.37 J/m² for this one", "PrCuS₂ ends, before relaxing and in one cell of its face, in S, Cu at 0.4 Å, PrS at 1.4 Å, PrS at 2.0 Å (the cut goes through a plane of S₂, and leaves it partly filled, with S)", "YPtSb ends, before relaxing and in one cell of its face, in YPtSb, YPtSb at 2.3 Å", "the potential has no spin, and was given La in place of Pr"], "other_endings": [], "bonding": "shortest distance across 2.48 Å (Sb–Cu, the film's atom first); contacts within 1.17 times their covalent radii and 0.7 Å of both atoms' shortest: Sb–Cu 2.1 per nm² at 2.48–2.53 Å, Pt–Cu 2.1 per nm² at 2.65–2.66 Å, Pt–S 1.1 per nm² at 2.67 Å, Y–S 6.4 per nm² at 2.80–3.26 Å, Sb–Pr 1.1 per nm² at 3.16 Å, Pt–Pr 1.1 per nm² at 3.32 Å", "structure": {"cell_A": [[6.531, 0.0, 0.0], [0.0, 14.441, 0.0], [0.0, 0.0, 60.48]], "symbols": "S Cu Pr S S Pr Cu S S Cu Pr S S Pr Cu S S Cu Pr S S Pr Cu S S Cu Pr S S Pr Cu S S Cu Pr S S Pr Cu S S Cu Pr S S Pr Cu S S Cu Pr S S Pr Cu S S Cu Pr S S Pr Cu S S Cu Pr S S Pr Cu S S Cu Pr S S Pr Cu S S Cu Pr S S Pr Cu S S Cu Pr S S Pr Cu S S Cu Pr S S Pr Cu S S Cu Pr S S Pr Cu S Y Pt Sb Y Pt Sb Y Pt Sb Y Pt Sb Y Pt Sb Y Pt Sb Y Pt Sb Y Pt Sb Y Pt Sb Y Pt Sb Y Pt Sb Y Pt Sb Y Pt Sb Y Pt Sb Y Pt Sb Y Pt Sb Y Pt Sb Y Pt Sb Y Pt Sb Y Pt Sb Y Pt Sb Y Pt Sb Y Pt Sb Y Pt Sb Y Pt Sb Y Pt Sb Y Pt Sb Y Pt Sb Y Pt Sb Y Pt Sb", "substrate_atoms": 112, "positions_from_the_learned_potential_A": [[2.63, 5.13, 7.14], [0.99, 4.7, 8.68], [1.93, 0.25, 8.48], [5.86, 6.45, 8.74], [0.26, 2.62, 8.92], [4.34, 4.12, 9.12], [5.65, 1.13, 10.23], [3.43, 1.68, 10.39], [2.26, 5.59, 10.57], [0.0, 6.05, 10.95], [1.39, 3.19, 11.87], [5.31, 4.44, 12.1], [6.41, 0.83, 12.45], [3.81, 6.86, 12.61], [5.18, 2.47, 13.57], [2.95, 1.98, 13.95], [1.79, 5.24, 13.97], [6.09, 4.75, 14.35], [0.94, 0.38, 15.31], [4.85, 6.39, 15.49], [5.95, 2.78, 15.83], [3.33, 3.99, 16.01], [4.71, 1.14, 16.97], [2.48, 1.63, 17.35], [1.32, 5.59, 17.37], [5.62, 6.08, 17.75], [0.46, 3.23, 18.7], [4.38, 4.44, 18.89], [5.47, 0.83, 19.23], [2.86, 6.84, 19.41], [4.23, 2.47, 20.36], [2.0, 1.98, 20.75], [0.84, 5.24, 20.76], [5.14, 4.75, 21.15], [6.52, 0.38, 22.1], [3.9, 6.39, 22.28], [5.0, 2.78, 22.62], [2.38, 3.99, 22.81], [3.76, 1.14, 23.76], [1.53, 1.63, 24.15], [0.37, 5.59, 24.16], [4.67, 6.08, 24.55], [6.08, 3.3, 25.64], [3.46, 4.48, 25.64], [4.57, 0.84, 26.01], [1.91, 6.78, 26.24], [2.97, 2.45, 26.44], [1.16, 1.98, 27.75], [0.03, 5.21, 27.91], [4.85, 4.66, 29.24], [5.41, 0.39, 28.79], [3.09, 6.08, 29.13], [5.26, 2.94, 30.59], [1.65, 3.75, 29.99], [1.74, 13.7, 31.04], [6.02, 13.15, 31.04], [2.63, 12.35, 7.14], [0.99, 11.92, 8.68], [1.93, 7.47, 8.48], [5.86, 13.67, 8.74], [0.26, 9.84, 8.92], [4.34, 11.34, 9.12], [5.65, 8.35, 10.23], [3.43, 8.9, 10.39], [2.26, 12.81, 10.57], [0.0, 13.27, 10.95], [1.39, 10.42, 11.87], [5.31, 11.66, 12.1], [6.41, 8.05, 12.45], [3.81, 14.08, 12.61], [5.18, 9.69, 13.57], [2.95, 9.2, 13.95], [1.79, 12.46, 13.97], [6.09, 11.97, 14.35], [0.94, 7.6, 15.31], [4.85, 13.61, 15.49], [5.95, 10.0, 15.83], [3.33, 11.21, 16.01], [4.71, 8.36, 16.97], [2.48, 8.85, 17.35], [1.32, 12.81, 17.37], [5.62, 13.3, 17.75], [0.46, 10.45, 18.7], [4.38, 11.66, 18.89], [5.47, 8.05, 19.23], [2.86, 14.06, 19.41], [4.23, 9.69, 20.36], [2.0, 9.2, 20.75], [0.84, 12.46, 20.76], [5.14, 11.97, 21.15], [6.52, 7.6, 22.1], [3.9, 13.61, 22.28], [5.0, 10.0, 22.62], [2.38, 11.21, 22.81], [3.76, 8.36, 23.76], [1.53, 8.85, 24.15], [0.37, 12.81, 24.16], [4.67, 13.3, 24.55], [6.06, 10.46, 25.5], [3.43, 11.65, 25.66], [4.5, 8.06, 25.97], [1.9, 14.0, 26.22], [3.29, 9.7, 27.16], [1.09, 9.14, 27.59], [6.39, 12.5, 27.59], [4.15, 12.02, 27.91], [5.33, 7.74, 28.73], [2.86, 13.61, 28.99], [4.16, 10.22, 29.35], [1.45, 11.11, 29.57], [2.08, 7.38, 30.79], [6.48, 8.19, 31.2], [1.99, 13.05, 53.23], [0.36, 10.65, 53.06], [5.3, 13.05, 53.34], [5.24, 10.65, 50.96], [3.64, 13.06, 50.98], [2.05, 10.65, 50.95], [2.0, 13.05, 48.67], [0.41, 10.65, 48.67], [5.31, 13.05, 48.67], [5.27, 10.65, 46.37], [3.68, 13.05, 46.37], [2.04, 10.65, 46.37], [2.0, 13.05, 44.07], [0.41, 10.65, 44.07], [5.31, 13.05, 44.07], [5.27, 10.65, 41.78], [3.68, 13.05, 41.78], [2.04, 10.65, 41.78], [2.0, 13.05, 39.48], [0.41, 10.65, 39.48], [5.31, 13.05, 39.48], [5.27, 10.65, 37.18], [3.68, 13.05, 37.18], [2.04, 10.65, 37.18], [1.95, 13.05, 34.91], [0.29, 10.64, 34.78], [5.29, 13.02, 34.9], [5.29, 10.58, 32.3], [3.59, 13.07, 32.78], [2.11, 10.66, 32.68], [1.99, 3.42, 53.23], [0.36, 1.02, 53.06], [5.3, 3.43, 53.34], [5.24, 1.02, 50.96], [3.64, 3.43, 50.98], [2.05, 1.02, 50.95], [2.0, 3.43, 48.67], [0.41, 1.02, 48.67], [5.31, 3.43, 48.67], [5.27, 1.02, 46.37], [3.68, 3.43, 46.37], [2.04, 1.02, 46.37], [2.0, 3.43, 44.07], [0.41, 1.02, 44.07], [5.31, 3.43, 44.07], [5.27, 1.02, 41.78], [3.68, 3.43, 41.78], [2.04, 1.02, 41.78], [2.0, 3.43, 39.48], [0.41, 1.02, 39.48], [5.31, 3.43, 39.48], [5.27, 1.02, 37.18], [3.68, 3.43, 37.18], [2.04, 1.02, 37.18], [2.02, 3.43, 34.93], [0.41, 1.04, 34.91], [5.34, 3.44, 34.88], [5.41, 0.95, 32.59], [3.7, 3.48, 32.62], [2.15, 1.17, 32.66], [1.99, 8.24, 53.23], [0.36, 5.83, 53.06], [5.3, 8.24, 53.34], [5.24, 5.83, 50.96], [3.64, 8.24, 50.98], [2.05, 5.83, 50.95], [2.0, 8.24, 48.67], [0.41, 5.83, 48.67], [5.31, 8.24, 48.67], [5.27, 5.83, 46.37], [3.68, 8.24, 46.37], [2.04, 5.83, 46.37], [2.0, 8.24, 44.07], [0.41, 5.83, 44.07], [5.31, 8.24, 44.07], [5.27, 5.83, 41.78], [3.68, 8.24, 41.78], [2.04, 5.83, 41.78], [2.0, 8.24, 39.48], [0.41, 5.83, 39.48], [5.31, 8.24, 39.48], [5.27, 5.83, 37.18], [3.68, 8.24, 37.18], [2.04, 5.83, 37.18], [1.95, 8.25, 34.91], [0.35, 5.85, 34.86], [5.29, 8.26, 34.9], [5.36, 5.94, 32.49], [3.59, 8.2, 32.79], [2.1, 5.68, 32.72]], "relaxed_positions_A": [[2.63, 5.13, 7.14], [0.99, 4.7, 8.68], [1.93, 0.25, 8.48], [5.86, 6.45, 8.74], [0.26, 2.62, 8.92], [4.34, 4.12, 9.12], [5.65, 1.13, 10.23], [3.43, 1.68, 10.39], [2.26, 5.59, 10.57], [0.0, 6.05, 10.95], [1.39, 3.19, 11.87], [5.31, 4.44, 12.1], [6.41, 0.83, 12.45], [3.81, 6.86, 12.61], [5.18, 2.47, 13.57], [2.95, 1.98, 13.95], [1.79, 5.24, 13.97], [6.09, 4.75, 14.35], [0.94, 0.38, 15.31], [4.85, 6.39, 15.49], [5.95, 2.78, 15.83], [3.33, 3.99, 16.01], [4.71, 1.14, 16.97], [2.48, 1.63, 17.35], [1.32, 5.59, 17.37], [5.62, 6.08, 17.75], [0.46, 3.23, 18.7], [4.38, 4.44, 18.89], [5.47, 0.83, 19.23], [2.86, 6.84, 19.41], [4.23, 2.47, 20.36], [2.0, 1.98, 20.75], [0.84, 5.24, 20.76], [5.14, 4.75, 21.15], [6.52, 0.38, 22.1], [3.9, 6.39, 22.28], [5.0, 2.78, 22.62], [2.38, 3.99, 22.81], [3.76, 1.14, 23.76], [1.53, 1.63, 24.15], [0.37, 5.59, 24.16], [4.67, 6.08, 24.55], [6.09, 3.3, 25.64], [3.45, 4.48, 25.6], [4.58, 0.84, 25.99], [1.91, 6.78, 26.25], [2.97, 2.45, 26.41], [1.16, 1.97, 27.71], [0.03, 5.21, 27.87], [4.79, 4.63, 29.15], [5.46, 0.36, 28.77], [3.06, 6.08, 29.08], [5.19, 2.88, 30.47], [1.64, 3.72, 30.01], [1.77, 13.82, 30.93], [6.09, 13.11, 30.96], [2.63, 12.35, 7.14], [0.99, 11.92, 8.68], [1.93, 7.47, 8.48], [5.86, 13.67, 8.74], [0.26, 9.84, 8.92], [4.34, 11.34, 9.12], [5.65, 8.35, 10.23], [3.43, 8.9, 10.39], [2.26, 12.81, 10.57], [0.0, 13.27, 10.95], [1.39, 10.42, 11.87], [5.31, 11.66, 12.1], [6.41, 8.05, 12.45], [3.81, 14.08, 12.61], [5.18, 9.69, 13.57], [2.95, 9.2, 13.95], [1.79, 12.46, 13.97], [6.09, 11.97, 14.35], [0.94, 7.6, 15.31], [4.85, 13.61, 15.49], [5.95, 10.0, 15.83], [3.33, 11.21, 16.01], [4.71, 8.36, 16.97], [2.48, 8.85, 17.35], [1.32, 12.81, 17.37], [5.62, 13.3, 17.75], [0.46, 10.45, 18.7], [4.38, 11.66, 18.89], [5.47, 8.05, 19.23], [2.86, 14.06, 19.41], [4.23, 9.69, 20.36], [2.0, 9.2, 20.75], [0.84, 12.46, 20.76], [5.14, 11.97, 21.15], [6.52, 7.6, 22.1], [3.9, 13.61, 22.28], [5.0, 10.0, 22.62], [2.38, 11.21, 22.81], [3.76, 8.36, 23.76], [1.53, 8.85, 24.15], [0.37, 12.81, 24.16], [4.67, 13.3, 24.55], [6.06, 10.45, 25.49], [3.43, 11.65, 25.61], [4.49, 8.05, 25.96], [1.92, 14.01, 26.21], [3.28, 9.68, 27.15], [1.06, 9.14, 27.59], [6.41, 12.48, 27.54], [4.18, 11.98, 27.88], [5.33, 7.73, 28.71], [2.91, 13.61, 28.91], [4.14, 10.2, 29.31], [1.48, 11.16, 29.52], [2.01, 7.35, 30.76], [6.41, 8.19, 31.17], [2.01, 13.04, 53.17], [0.37, 10.64, 53.01], [5.32, 13.04, 53.29], [5.26, 10.64, 50.91], [3.65, 13.05, 50.92], [2.07, 10.64, 50.9], [2.02, 13.05, 48.62], [0.43, 10.64, 48.62], [5.32, 13.05, 48.62], [5.29, 10.64, 46.32], [3.69, 13.05, 46.32], [2.06, 10.64, 46.32], [2.02, 13.05, 44.02], [0.43, 10.64, 44.02], [5.32, 13.05, 44.02], [5.29, 10.64, 41.72], [3.69, 13.05, 41.72], [2.06, 10.64, 41.72], [2.02, 13.05, 39.42], [0.43, 10.64, 39.42], [5.32, 13.05, 39.42], [5.29, 10.64, 37.13], [3.69, 13.05, 37.13], [2.06, 10.64, 37.13], [1.99, 13.05, 34.84], [0.34, 10.64, 34.77], [5.3, 13.02, 34.82], [5.34, 10.6, 32.31], [3.58, 13.05, 32.7], [2.12, 10.63, 32.58], [2.01, 3.42, 53.17], [0.37, 1.01, 53.01], [5.32, 3.42, 53.29], [5.26, 1.01, 50.91], [3.65, 3.42, 50.92], [2.07, 1.01, 50.9], [2.02, 3.42, 48.62], [0.43, 1.01, 48.62], [5.32, 3.42, 48.62], [5.29, 1.01, 46.32], [3.69, 3.42, 46.32], [2.06, 1.01, 46.32], [2.02, 3.42, 44.02], [0.43, 1.01, 44.02], [5.32, 3.42, 44.02], [5.29, 1.01, 41.72], [3.69, 3.42, 41.72], [2.06, 1.01, 41.72], [2.02, 3.42, 39.42], [0.43, 1.01, 39.42], [5.32, 3.42, 39.42], [5.29, 1.01, 37.13], [3.69, 3.42, 37.13], [2.06, 1.01, 37.13], [2.04, 3.42, 34.87], [0.4, 1.03, 34.85], [5.35, 3.43, 34.8], [5.42, 0.93, 32.51], [3.7, 3.48, 32.6], [2.15, 1.19, 32.58], [2.01, 8.23, 53.17], [0.37, 5.82, 53.01], [5.32, 8.23, 53.29], [5.26, 5.83, 50.91], [3.65, 8.23, 50.92], [2.07, 5.82, 50.9], [2.02, 8.23, 48.62], [0.43, 5.82, 48.62], [5.32, 8.23, 48.62], [5.29, 5.82, 46.32], [3.69, 8.23, 46.32], [2.06, 5.83, 46.32], [2.02, 8.23, 44.02], [0.43, 5.82, 44.02], [5.32, 8.23, 44.02], [5.29, 5.82, 41.72], [3.69, 8.23, 41.72], [2.06, 5.83, 41.72], [2.02, 8.23, 39.42], [0.43, 5.82, 39.42], [5.32, 8.23, 39.42], [5.29, 5.82, 37.13], [3.69, 8.23, 37.13], [2.06, 5.83, 37.13], [1.99, 8.24, 34.84], [0.39, 5.83, 34.83], [5.31, 8.24, 34.82], [5.41, 5.91, 32.44], [3.6, 8.19, 32.71], [2.13, 5.69, 32.65]], "largest_force_eV_per_A": 0.064}, "notes_on_the_results": {"warnings": ["PrCuS₂'s bare levels, and so the dipole, are those of its partly filled plane, and may be far from a real surface's. So may the line-up, where the crystals hardly bond.", "The joined cell has rearranged, moving an atom of S in PrCuS₂ by 3.1 Å, and another search could end elsewhere.", "The crystals have begun to react or mix, and the values include that. These atoms have lost at least half of their shortest bonds to their own crystal, and are bonded to the other: 1 S of PrCuS₂ (from Cu to Pt)."]}, "run_times": ["structure search with the learned potential PET-MAD and D3 (202 atoms): 375 s on 16 vCPUs (AMD EPYC).", "r²SCAN+rVV10 potentials and edges of a bulk crystal in our DFT code, 2 runs (3 to 16 atoms): 6 to 13 s each on 16 vCPUs (AMD EPYC).", "HSE06 band edges of a bulk crystal in our DFT code (16 atoms): 38 s on 16 vCPUs (Intel Xeon).", "HSE06 band edges of a bulk crystal in our DFT code (3 atoms): 9 s on 16 vCPUs (AMD EPYC).", "r²SCAN+rVV10 relaxation of a slab in our DFT code, 3 runs (90 to 202 atoms): 317 to 1,587 s each on 16 vCPUs (AMD EPYC).", "r²SCAN+rVV10 single point of a slab in our DFT code, 3 runs (90 to 202 atoms): 129 to 777 s each on 16 vCPUs (Intel Xeon)."]}